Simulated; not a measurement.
{"series": "The 180° wall on (10-10), the zigzag inversion boundary IDB*, in AlN with about 75% of its Al replaced, in arrangement 1", "what_changes": "the guests", "about": "These values are gathered from the members' own records, and the series may have further members that aren't given here. A pair of members is compared in the methods that have both. The methods disagree on it if two put it in opposite orders, each by more than any stated margin, and it's otherwise too close to tell if one is within that margin. Signs are counted likewise. A percentage is null where the mean size is within the margin. Agreement between methods doesn't show that they're right.", "quantities": [{"quantity": "the wall's energy, in mJ/m²", "methods_and_checks": ["Plane-wave PAW DFT at 0 K in the DFT code. The structures are r²SCAN+rVV10's, and the other methods are single points on those, scaled to their own lattices. No directly measured wall energy was found to check these against."], "members": [{"member": "Ga", "r²SCAN+rVV10": 329.0, "r²SCAN": 313.0, "PBEsol": 310.0, "LDA": 331.0, "HSE06": 308.0}, {"member": "In", "r²SCAN+rVV10": 252.0, "r²SCAN": 238.0, "PBEsol": 230.0, "LDA": 247.0, "HSE06": 228.0}], "agreement": {"margin": 10.0, "all methods": {"on_each_member's_sign": {"agree": 2, "disagree": 0}, "on_each_pair's_order": {"agree": 1, "disagree": 0}}, "r²SCAN against r²SCAN+rVV10": {"on_each_member's_sign": {"agree": 2, "disagree": 0}, "on_each_pair's_order": {"agree": 1, "disagree": 0}, "mean_difference": -15.0, "mean_absolute_difference_as_percent_of_the_mean_size": 5.2, "mean_absolute_difference_in_changes_between_members_as_percent_of_their_mean_size": 2.6}, "PBEsol against r²SCAN+rVV10": {"on_each_member's_sign": {"agree": 2, "disagree": 0}, "on_each_pair's_order": {"agree": 1, "disagree": 0}, "mean_difference": -20.5, "mean_absolute_difference_as_percent_of_the_mean_size": 7.1, "mean_absolute_difference_in_changes_between_members_as_percent_of_their_mean_size": 3.9}, "LDA against r²SCAN+rVV10": {"on_each_member's_sign": {"agree": 2, "disagree": 0}, "on_each_pair's_order": {"agree": 1, "disagree": 0}, "mean_difference": -1.5, "mean_absolute_difference_as_percent_of_the_mean_size": 1.2, "mean_absolute_difference_in_changes_between_members_as_percent_of_their_mean_size": 9.1}, "HSE06 against r²SCAN+rVV10": {"on_each_member's_sign": {"agree": 2, "disagree": 0}, "on_each_pair's_order": {"agree": 1, "disagree": 0}, "mean_difference": -22.5, "mean_absolute_difference_as_percent_of_the_mean_size": 7.7, "mean_absolute_difference_in_changes_between_members_as_percent_of_their_mean_size": 3.9}}}, {"quantity": "the mean barrier to one step of the wall, in mJ/m²", "methods_and_checks": ["Plane-wave PAW DFT at 0 K in the DFT code. The structures are r²SCAN+rVV10's, and the other methods are single points on those, scaled to their own lattices. These barriers are for a periodic cell, and none has been checked against a measurement. In AlN eight defects' effects on one changed by 100% of their mean size, on average, in a cell of twice the area. The wall was held flat, so that all the rows of atoms in one plane reverse together. A wall that moves row by row meets lower barriers."], "members": [{"member": "Ga", "r²SCAN+rVV10": 567.0, "r²SCAN": 565.0, "PBEsol": 529.0, "LDA": 558.0, "HSE06": 568.0}, {"member": "In", "r²SCAN+rVV10": 461.0, "r²SCAN": 460.0, "PBEsol": 430.0, "LDA": 453.0, "HSE06": 465.0}], "agreement": {"margin": 10.0, "all methods": {"on_each_member's_sign": {"agree": 2, "disagree": 0}, "on_each_pair's_order": {"agree": 1, "disagree": 0}}, "r²SCAN against r²SCAN+rVV10": {"on_each_member's_sign": {"agree": 2, "disagree": 0}, "on_each_pair's_order": {"agree": 1, "disagree": 0}, "mean_difference": -1.5, "mean_absolute_difference_as_percent_of_the_mean_size": 0.3, "mean_absolute_difference_in_changes_between_members_as_percent_of_their_mean_size": 0.9}, "PBEsol against r²SCAN+rVV10": {"on_each_member's_sign": {"agree": 2, "disagree": 0}, "on_each_pair's_order": {"agree": 1, "disagree": 0}, "mean_difference": -34.5, "mean_absolute_difference_as_percent_of_the_mean_size": 6.7, "mean_absolute_difference_in_changes_between_members_as_percent_of_their_mean_size": 6.6}, "LDA against r²SCAN+rVV10": {"on_each_member's_sign": {"agree": 2, "disagree": 0}, "on_each_pair's_order": {"agree": 1, "disagree": 0}, "mean_difference": -8.5, "mean_absolute_difference_as_percent_of_the_mean_size": 1.7, "mean_absolute_difference_in_changes_between_members_as_percent_of_their_mean_size": 0.9}, "HSE06 against r²SCAN+rVV10": {"on_each_member's_sign": {"agree": 2, "disagree": 0}, "on_each_pair's_order": {"agree": 1, "disagree": 0}, "mean_difference": 2.5, "mean_absolute_difference_as_percent_of_the_mean_size": 0.5, "mean_absolute_difference_in_changes_between_members_as_percent_of_their_mean_size": 2.8}}}]}